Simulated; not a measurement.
{"series": "added HBr, on bare wurtzite ZnO(10-10)", "what_changes": "the coverage", "about": "These values are gathered from the members' own records, and the series may have further members that aren't given here. A pair of members is compared in the methods that have both. The methods disagree on it if two put it in opposite orders, each by more than any stated margin, and it's otherwise too close to tell if one is within that margin. Signs are counted likewise. A percentage is null where the mean size is within the margin. Agreement between methods doesn't show that they're right.", "quantities": [{"quantity": "the mean energy of HBr(g) → HBr(surface, split or whole), in eV", "methods_and_checks": ["r²SCAN+rVV10, on the lowest structures that a search on learned potentials and DFT's relaxations found. A mean or a change counts from the starting surface. RPBE, rev-vdW-DF2 and HSE06 are single points on the r²SCAN+rVV10 structures and lattice, and of those only rev-vdW-DF2 has dispersion. The cell keeps the untreated lattice, so a modified layer can be strained. Energies have no zero-point, thermal or spin–orbit terms, and none is a barrier. These values haven't been checked against measurements."], "members": [{"member": "0.7 per nm², or 1/8 for each (1×1) cell of the unreconstructed face", "note": "The added atoms lie on the surface, and break none of its back bonds. Still whole: 0 of the 1 HBr.", "r²SCAN+rVV10": -2.43, "RPBE": -1.82, "rev-vdW-DF2": -2.18, "HSE06": -2.2}, {"member": "1.5 per nm², or 1/4 for each (1×1) cell of the unreconstructed face", "note": "The added atoms lie on the surface, and break none of its back bonds. Still whole: 0 of the 2 HBr.", "r²SCAN+rVV10": -2.56, "RPBE": -1.93, "rev-vdW-DF2": -2.31, "HSE06": -2.34}, {"member": "3.0 per nm², or 1/2 for each (1×1) cell of the unreconstructed face", "note": "The added atoms lie on the surface, and break none of its back bonds. Still whole: 0 of the 4 HBr.", "r²SCAN+rVV10": -2.55, "RPBE": -1.91, "rev-vdW-DF2": -2.3, "HSE06": -2.32}, {"member": "4.5 per nm², or 3/4 for each (1×1) cell of the unreconstructed face", "note": "The added atoms lie on the surface, and break none of its back bonds. Still whole: 0 of the 6 HBr.", "r²SCAN+rVV10": -2.48, "RPBE": -1.81, "rev-vdW-DF2": -2.24, "HSE06": -2.22}, {"member": "6.0 per nm², or 1 for each (1×1) cell of the unreconstructed face", "note": "Back bonds broken in the cell: 3. Added atoms that lie beneath a neighbour, other than H on N, O or a halogen: 0. Atoms other than H, N, O, S and halogens that lie over 1.2 Å from the starting places that they best match: 1 Zn (up to 4.5 Å; 1 lifted by over 1.5 Å, and at most 2.4). Still whole: 0 of the 8 HBr. New bonds among the surface's own atoms: 1 Zn–O.", "r²SCAN+rVV10": -2.19, "RPBE": -1.52, "rev-vdW-DF2": -1.97, "HSE06": -1.93}, {"member": "8.9 per nm², or 3/2 for each (1×1) cell of the unreconstructed face", "note": "Back bonds broken in the cell: 12. Added atoms that lie beneath a neighbour, other than H on N, O or a halogen: 8. Atoms other than H, N, O, S and halogens that lie over 1.2 Å from the starting places that they best match: 4 Zn (up to 6.1 Å; 4 lifted by over 1.5 Å, and at most 4.2). Still whole: 0 of the 12 HBr. New bonds among the surface's own atoms: 2 Zn–O.", "r²SCAN+rVV10": -1.86, "RPBE": -1.42, "rev-vdW-DF2": -1.71, "HSE06": -1.72}], "agreement": {"margin": 0.03, "all methods": {"on_each_member's_sign": {"agree": 6, "disagree": 0}, "on_each_pair's_order": {"agree": 13, "disagree": 0, "too_close_to_tell": 2}}, "RPBE against r²SCAN+rVV10": {"on_each_member's_sign": {"agree": 6, "disagree": 0}, "on_each_pair's_order": {"agree": 13, "disagree": 0, "too_close_to_tell": 2}, "mean_difference": 0.61, "mean_absolute_difference_as_percent_of_the_mean_size": 26.0, "mean_absolute_difference_in_changes_between_members_as_percent_of_their_mean_size": 28.9}, "rev-vdW-DF2 against r²SCAN+rVV10": {"on_each_member's_sign": {"agree": 6, "disagree": 0}, "on_each_pair's_order": {"agree": 14, "disagree": 0, "too_close_to_tell": 1}, "mean_difference": 0.227, "mean_absolute_difference_as_percent_of_the_mean_size": 9.7, "mean_absolute_difference_in_changes_between_members_as_percent_of_their_mean_size": 13.0}, "HSE06 against r²SCAN+rVV10": {"on_each_member's_sign": {"agree": 6, "disagree": 0}, "on_each_pair's_order": {"agree": 13, "disagree": 0, "too_close_to_tell": 2}, "mean_difference": 0.223, "mean_absolute_difference_as_percent_of_the_mean_size": 9.5, "mean_absolute_difference_in_changes_between_members_as_percent_of_their_mean_size": 15.6}}}, {"quantity": "the rise of the vacuum level over the slab's inside, in eV", "methods_and_checks": [{"for": ["0.7 per nm², or 1/8 for each (1×1) cell of the unreconstructed face", "1.5 per nm², or 1/4 for each (1×1) cell of the unreconstructed face", "3.0 per nm², or 1/2 for each (1×1) cell of the unreconstructed face", "4.5 per nm², or 3/4 for each (1×1) cell of the unreconstructed face"], "about": "r²SCAN+rVV10, on the lowest structures that a search on learned potentials and DFT's relaxations found. A mean or a change counts from the starting surface. RPBE, rev-vdW-DF2 and HSE06 are single points on the r²SCAN+rVV10 structures and lattice, and of those only rev-vdW-DF2 has dispersion. The cell keeps the untreated lattice, so a modified layer can be strained. Energies have no zero-point, thermal or spin–orbit terms, and none is a barrier. These values haven't been checked against measurements."}, {"for": ["6.0 per nm², or 1 for each (1×1) cell of the unreconstructed face", "8.9 per nm², or 3/2 for each (1×1) cell of the unreconstructed face"], "about": "r²SCAN+rVV10, on the lowest structures that a search on learned potentials and DFT's relaxations found. A mean or a change counts from the starting surface. RPBE, rev-vdW-DF2 and HSE06 are single points on the r²SCAN+rVV10 structures and lattice, and of those only rev-vdW-DF2 has dispersion. The cell keeps the untreated lattice, so a modified layer can be strained. Energies have no zero-point, thermal or spin–orbit terms, and none is a barrier. These values haven't been checked against measurements. A rebuilt layer's shift of levels depends on the structure that its search ended in, which all the methods share. In 76 such layers a second search moved it by a mean 22% (0.24 eV) in r²SCAN+rVV10, and by up to 2 eV, with a change of sign. It moved 78 plain overlayers' shifts by a mean 4%, and seven of those by 0.05 to 0.5 eV."}], "members": [{"member": "0.7 per nm², or 1/8 for each (1×1) cell of the unreconstructed face", "r²SCAN+rVV10": 0.11, "RPBE": 0.12, "rev-vdW-DF2": 0.07, "HSE06": 0.14}, {"member": "1.5 per nm², or 1/4 for each (1×1) cell of the unreconstructed face", "r²SCAN+rVV10": 0.18, "RPBE": 0.21, "rev-vdW-DF2": 0.13, "HSE06": 0.24}, {"member": "3.0 per nm², or 1/2 for each (1×1) cell of the unreconstructed face", "r²SCAN+rVV10": 0.39, "RPBE": 0.43, "rev-vdW-DF2": 0.3, "HSE06": 0.49}, {"member": "4.5 per nm², or 3/4 for each (1×1) cell of the unreconstructed face", "r²SCAN+rVV10": 1.04, "RPBE": 1.07, "rev-vdW-DF2": 0.89, "HSE06": 1.19}, {"member": "6.0 per nm², or 1 for each (1×1) cell of the unreconstructed face", "r²SCAN+rVV10": 1.51, "RPBE": 1.51, "rev-vdW-DF2": 1.33, "HSE06": 1.67}, {"member": "8.9 per nm², or 3/2 for each (1×1) cell of the unreconstructed face", "r²SCAN+rVV10": 1.34, "RPBE": 1.39, "rev-vdW-DF2": 1.19, "HSE06": 1.5}], "agreement": {"margin": 0.03, "all methods": {"on_each_member's_sign": {"agree": 6, "disagree": 0}, "on_each_pair's_order": {"agree": 15, "disagree": 0}}, "RPBE against r²SCAN+rVV10": {"on_each_member's_sign": {"agree": 6, "disagree": 0}, "on_each_pair's_order": {"agree": 15, "disagree": 0}, "mean_difference": 0.0267, "mean_absolute_difference_as_percent_of_the_mean_size": 3.5, "mean_absolute_difference_in_changes_between_members_as_percent_of_their_mean_size": 3.1}, "rev-vdW-DF2 against r²SCAN+rVV10": {"on_each_member's_sign": {"agree": 6, "disagree": 0}, "on_each_pair's_order": {"agree": 15, "disagree": 0}, "mean_difference": -0.11, "mean_absolute_difference_as_percent_of_the_mean_size": 14.4, "mean_absolute_difference_in_changes_between_members_as_percent_of_their_mean_size": 9.5}, "HSE06 against r²SCAN+rVV10": {"on_each_member's_sign": {"agree": 6, "disagree": 0}, "on_each_pair's_order": {"agree": 15, "disagree": 0}, "mean_difference": 0.11, "mean_absolute_difference_as_percent_of_the_mean_size": 14.4, "mean_absolute_difference_in_changes_between_members_as_percent_of_their_mean_size": 9.0}}}, {"quantity": "the energy to take off ZnBr₂(g), in eV", "methods_and_checks": ["r²SCAN+rVV10. Each value is one local removal from the lowest structure that a search found, with ligands from within 5 Å. What stays behind was only relaxed, so a value is an upper bound, and can jump by several eV between members with the atom that was within reach and how well its hole heals. All the methods share those structures, so their agreement doesn't make such a jump a trend in etching. None has been checked against a measurement. RPBE, rev-vdW-DF2 and HSE06 are single points on the r²SCAN+rVV10 structures and lattice, and of those only rev-vdW-DF2 has dispersion. The cell keeps the untreated lattice, so a modified layer can be strained. Energies have no zero-point, thermal or spin–orbit terms, and none is a barrier."], "members": [{"member": "1.5 per nm², or 1/4 for each (1×1) cell of the unreconstructed face", "note": "Bonds cut: 4 Zn–O and 4 Zn–Br. It had none of its 2 ligands, and took 2 from other atoms. With the rest in its lowest known form it would be 3.79 eV in r²SCAN+rVV10.", "r²SCAN+rVV10": 4.56, "RPBE": 2.67, "rev-vdW-DF2": 3.91, "HSE06": 3.72}, {"member": "3.0 per nm², or 1/2 for each (1×1) cell of the unreconstructed face", "note": "Bonds cut: 3 Zn–O and 3 Zn–Br. It had 1 of its 2 ligands, and took 1 from other atoms.", "r²SCAN+rVV10": 4.08, "RPBE": 2.31, "rev-vdW-DF2": 3.53, "HSE06": 3.21}, {"member": "4.5 per nm², or 3/4 for each (1×1) cell of the unreconstructed face", "note": "Bonds cut: 3 Zn–O and 2 Zn–Br. It had 1 of its 2 ligands, and took 1 from other atoms.", "r²SCAN+rVV10": 3.63, "RPBE": 1.82, "rev-vdW-DF2": 3.14, "HSE06": 2.63}, {"member": "6.0 per nm², or 1 for each (1×1) cell of the unreconstructed face", "note": "Bonds cut: 1 Zn–O and 1 Zn–Br. It had 2 of its 2 ligands already.", "r²SCAN+rVV10": 1.73, "RPBE": -0.12, "rev-vdW-DF2": 1.27, "HSE06": 0.76}, {"member": "8.9 per nm², or 3/2 for each (1×1) cell of the unreconstructed face", "note": "Bonds cut: 3 Zn–Br. It had 2 of its 2 ligands already.", "r²SCAN+rVV10": 2.34, "RPBE": 0.97, "rev-vdW-DF2": 1.98, "HSE06": 1.61}], "agreement": {"margin": 0.03, "all methods": {"on_each_member's_sign": {"agree": 4, "disagree": 1}, "on_each_pair's_order": {"agree": 10, "disagree": 0}}, "RPBE against r²SCAN+rVV10": {"on_each_member's_sign": {"agree": 4, "disagree": 1}, "on_each_pair's_order": {"agree": 10, "disagree": 0}, "mean_difference": -1.74, "mean_absolute_difference_as_percent_of_the_mean_size": 53.2, "mean_absolute_difference_in_changes_between_members_as_percent_of_their_mean_size": 15.1}, "rev-vdW-DF2 against r²SCAN+rVV10": {"on_each_member's_sign": {"agree": 5, "disagree": 0}, "on_each_pair's_order": {"agree": 10, "disagree": 0}, "mean_difference": -0.502, "mean_absolute_difference_as_percent_of_the_mean_size": 15.4, "mean_absolute_difference_in_changes_between_members_as_percent_of_their_mean_size": 9.1}, "HSE06 against r²SCAN+rVV10": {"on_each_member's_sign": {"agree": 5, "disagree": 0}, "on_each_pair's_order": {"agree": 10, "disagree": 0}, "mean_difference": -0.882, "mean_absolute_difference_as_percent_of_the_mean_size": 27.0, "mean_absolute_difference_in_changes_between_members_as_percent_of_their_mean_size": 9.1}}}, {"quantity": "the energy to take off H₂O(g), in eV", "methods_and_checks": ["r²SCAN+rVV10. Each value is one local removal from the lowest structure that a search found, with ligands from within 5 Å. What stays behind was only relaxed, so a value is an upper bound, and can jump by several eV between members with the atom that was within reach and how well its hole heals. All the methods share those structures, so their agreement doesn't make such a jump a trend in etching. None has been checked against a measurement. RPBE, rev-vdW-DF2 and HSE06 are single points on the r²SCAN+rVV10 structures and lattice, and of those only rev-vdW-DF2 has dispersion. The cell keeps the untreated lattice, so a modified layer can be strained. Energies have no zero-point, thermal or spin–orbit terms, and none is a barrier."], "members": [{"member": "1.5 per nm², or 1/4 for each (1×1) cell of the unreconstructed face", "note": "Bonds cut: 4 Zn–O and 2 O–H. It had none of its 2 ligands, and took 2 from other atoms. With the rest in its lowest known form it would be 2.33 eV in r²SCAN+rVV10.", "r²SCAN+rVV10": 3.82, "RPBE": 2.85, "rev-vdW-DF2": 3.41, "HSE06": 3.52}, {"member": "3.0 per nm², or 1/2 for each (1×1) cell of the unreconstructed face", "note": "Bonds cut: 3 Zn–O and 2 O–H. It had none of its 2 ligands, and took 2 from other atoms.", "r²SCAN+rVV10": 3.34, "RPBE": 2.2, "rev-vdW-DF2": 2.9, "HSE06": 3.0}, {"member": "4.5 per nm², or 3/4 for each (1×1) cell of the unreconstructed face", "note": "Bonds cut: 3 Zn–O and 1 O–H. It had 1 of its 2 ligands, and took 1 from other atoms.", "r²SCAN+rVV10": 2.17, "RPBE": 1.59, "rev-vdW-DF2": 1.95, "HSE06": 1.93}, {"member": "6.0 per nm², or 1 for each (1×1) cell of the unreconstructed face", "note": "Bonds cut: 2 Zn–O and 1 O–H. It had 1 of its 2 ligands, and took 1 from other atoms.", "r²SCAN+rVV10": 1.28, "RPBE": 0.67, "rev-vdW-DF2": 1.15, "HSE06": 0.96}, {"member": "8.9 per nm², or 3/2 for each (1×1) cell of the unreconstructed face", "note": "Bonds cut: 3 Zn–O and 1 O–H. It had 1 of its 2 ligands, and took 1 from other atoms.", "r²SCAN+rVV10": 2.0, "RPBE": 1.27, "rev-vdW-DF2": 1.78, "HSE06": 1.72}], "agreement": {"margin": 0.03, "all methods": {"on_each_member's_sign": {"agree": 5, "disagree": 0}, "on_each_pair's_order": {"agree": 10, "disagree": 0}}, "RPBE against r²SCAN+rVV10": {"on_each_member's_sign": {"agree": 5, "disagree": 0}, "on_each_pair's_order": {"agree": 10, "disagree": 0}, "mean_difference": -0.806, "mean_absolute_difference_as_percent_of_the_mean_size": 32.0, "mean_absolute_difference_in_changes_between_members_as_percent_of_their_mean_size": 23.1}, "rev-vdW-DF2 against r²SCAN+rVV10": {"on_each_member's_sign": {"agree": 5, "disagree": 0}, "on_each_pair's_order": {"agree": 10, "disagree": 0}, "mean_difference": -0.284, "mean_absolute_difference_as_percent_of_the_mean_size": 11.3, "mean_absolute_difference_in_changes_between_members_as_percent_of_their_mean_size": 12.6}, "HSE06 against r²SCAN+rVV10": {"on_each_member's_sign": {"agree": 5, "disagree": 0}, "on_each_pair's_order": {"agree": 10, "disagree": 0}, "mean_difference": -0.296, "mean_absolute_difference_as_percent_of_the_mean_size": 11.7, "mean_absolute_difference_in_changes_between_members_as_percent_of_their_mean_size": 3.7}}}]}